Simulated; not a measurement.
{"subject": "a clean grain boundary", "material": "C (diamond)", "boundary": "Σ29 (423)[11-2] symmetric tilt boundary", "method": "Plane-wave PAW DFT in our DFT code, at 0 K, without vibrations or spin–orbit coupling. The cell is a periodic bicrystal of 126 atoms, with two equivalent boundaries about 11 Å apart. r²SCAN relaxed its atoms (to 0.01 eV/Å, from a shaken start in place of the program's test for saddles) and its third vector, with the other two held at r²SCAN's bulk lattice. The boundary's energy is the bicrystal's excess over the perfect crystal, on the same k-points in the plane. The work of separation is the energy to part one boundary into two faces in 2 times its repeat, so it has no plastic work and no larger reconstruction. The faces are as the cut leaves them, and may keep part of the boundary. They may also be rough, or rebuild within that repeat as they relax. r²SCAN relaxed the faces on a coarser mesh, and their energy is on one as fine as the bicrystal's. Wherever its k-points in the plane aren't the bicrystal's, the work counts from a further single point of the bicrystal on them. The values in HSE06 and PBEsol are single points on r²SCAN's structures, scaled evenly to each method's own bulk volume. The bicrystal's mesh has 12 k-points (8 in HSE06), a Gaussian smearing of 0.01 eV is extrapolated to none, and the smooth cutoff's middle is 450 eV in r²SCAN, 390 eV in HSE06 and 450 eV in PBEsol. The search for lower electronic states was on for these energies.", "search": "Potentials only proposed the structures. 3,394 trials, many with annealing, varied the grains' slide and the boundary's number of atoms, in repeats of up to 2 coincidence cells. Most ran on Tersoff's and Kumagai's potentials for silicon, scaled to this lattice, and the learned potential PET-MAD ranked the best. The first two searches, which were independent, ended on the same energy. r²SCAN relaxed 4 candidates, and this is the lowest that ended soundly, or the simplest within 0.003 J/m² plus 0.7% of it. The cut is the weakest that the potential found in 802 trials, in the boundary's own repeat and a larger one. It tried flat and wavy cuts, and others from annealing which side each atom goes to, on a fitted count of broken bonds.", "lab_check": "Our energies of semiconductors' boundaries have no lab check, as we found no usable measurement in Si or Ge.", "our_tests": "These are of samples from all our crystals. Of 62 boundaries searched again, about three times as long and from other seeds, 4 fell by 3 to 5% in energy and no other by over 1%. In 30, grains 1.7 times as thick changed the energy by 1.3% on average (at most 6.5%), and the excess volume by 0.03 Å (10% of its mean). Relaxing 13 again, with no symmetry and the program's own tolerances and test for saddles, left 12 within 0.5%, while one grain of the other transformed. On six, VASP's r²SCAN was within 3% of our DFT code's in the work of separation, and in the energy within 4%, or 0.003 J/m² for a twin of 0.02.", "doubts": ["Its work of separation is an upper bound, as a larger repeat or a further search may find a weaker cut."], "geometry": {"relation": "The upper grain is the lower one turned by 180° about the boundary's normal.", "disorientation_deg": 46.4, "lower_grain's_directions": {"x": "[11-2]", "y": "[-7 11 2]"}, "r²SCAN_lattice_constants_A": [3.56, 3.56, 3.56], "in_series": ["symmetric tilt about [11-2], at 149.6° (the tilt angle, which is 0° on (1-10))"]}, "boundary_energy_J_m2": {"r²SCAN": 4.164, "HSE06": 4.22, "PBEsol": 3.997}, "work_of_separation_J_m2": {"r²SCAN": 7.14, "HSE06": 7.78, "PBEsol": 7.7}, "agreement": "The methods agree on the sign of the boundary's energy, and span 5% of r²SCAN's value. The methods agree on the sign of the work of separation, and span 9% of r²SCAN's value.", "r²SCAN_plain_faces": {"about": "r²SCAN relaxed the perfect crystal's slab, 14 Å thick or more and in its smallest repeat, at the flat cut on this plane that the potential found weakest. Where the grains' planes differ, it's the mean of their two slabs. The work to those faces is the work of that cleaving less the boundary's energy.", "work_of_cleaving_the_perfect_crystal_J_m2": 11.83, "work_of_separation_to_those_faces_J_m2": 7.67}, "r²SCAN_form": {"about": "A bond joins atoms within 1.93 Å. An atom is disturbed if its nearest shells, of twelve or more atoms, lie, as a root mean square, over a tenth of the shortest bond from their places in either grain. A hole's radius is the distance from its middle to the nearest nucleus. Counts are for one boundary.", "excess_volume_A3_per_A2": 0.14, "repeat_in_coincidence_cells": 1, "repeat's_area_A2": 34.1, "the_boundary's_plane_is": "no mirror or glide plane", "disturbed_atoms_per_nm2": 90.8, "net_bonds_missing_per_nm2": 0.0, "bonds_cut_in_separation_per_nm2": 26.4, "shortest_distances_A": {"bicrystal": {"C–C": 1.45}, "bulk": {"C–C": 1.54}}, "roomiest_hole's_radius_A": {"bicrystal": 1.84, "bulk": 1.54}}, "r²SCAN_sites": {"about": "The 12 most disturbed of the boundary's unlike sites, and then the bulk's.", "columns": ["element", "height_over_the_boundary_A", "in_each_repeat", "bonds", "shortest_bond_A", "mean_bond_A", "voronoi_volume_A3", "bader_charge_e"], "rows": [["C", 0.42, 1, 4, 1.45, 1.49, 6.1, -0.05], ["C", 0.12, 1, 4, 1.51, 1.56, 6.9, -0.11], ["C", 0.04, 1, 4, 1.52, 1.54, 5.8, -0.01], ["C", 0.1, 1, 4, 1.47, 1.5, 6.0, -0.06], ["C", -0.52, 1, 4, 1.45, 1.53, 5.8, 0.05], ["C", -0.78, 1, 4, 1.52, 1.55, 5.9, 0.0], ["C", 0.72, 1, 4, 1.47, 1.5, 5.3, 0.01], ["C", 1.55, 1, 4, 1.51, 1.55, 5.8, 0.03], ["C", 0.57, 1, 4, 1.53, 1.57, 6.5, -0.04], ["C", -1.45, 1, 4, 1.53, 1.57, 6.2, 0.02], ["C", -0.74, 1, 4, 1.48, 1.51, 5.5, -0.04], ["C", 1.36, 1, 4, 1.47, 1.5, 5.4, 0.03], ["C", "bulk", null, 4, 1.54, 1.54, 5.6, 0.0]]}, "band_edges_eV": {"about": "The bicrystal's levels are of its sampled k-points alone, which can miss their extremes by tenths of an eV, and a level within about 0.05 eV of an edge can't be told from it. The grains' edges are the perfect crystal's, aligned by the potentials at the atoms in their middles, and where the grains differ, the edge nearer to midgap is taken, and their offset alone narrows the cell's gap. A level beyond its edge, or a gap wider than the crystal's, comes from that sampling or the thin grains, and means only that no level was found in the gap there.", "r²SCAN": {"gap": 4.59, "the_perfect_crystal's_gap": 4.36, "highest_filled_level_over_the_valence_edge": -0.2, "lowest_empty_level_over_the_conduction_edge": 0.03}, "HSE06": {"gap": 5.72, "the_perfect_crystal's_gap": 5.36, "highest_filled_level_over_the_valence_edge": -0.21, "lowest_empty_level_over_the_conduction_edge": 0.16}, "PBEsol": {"gap": 4.26, "the_perfect_crystal's_gap": 4.03, "highest_filled_level_over_the_valence_edge": -0.19, "lowest_empty_level_over_the_conduction_edge": 0.04}}, "r²SCAN_other_forms": [{"repeat_in_coincidence_cells": 2, "boundary_energy_J_m2": 4.369, "excess_volume_A3_per_A2": 0.14}, {"repeat_in_coincidence_cells": 1, "boundary_energy_J_m2": 4.8, "excess_volume_A3_per_A2": 0.17}], "r²SCAN_structure": {"about": "The relaxed bicrystal, in Cartesian Å. One boundary lies at z = 10.56, and the other at about 0.", "cell": [[4.36, 0.0, 0.0], [1.453, 7.827, 0.0], [0.0, 0.0, 21.113]], "atoms": ["C 4.55 5.58 0.04", "C 2.26 1.48 0.10", "C 0.88 0.80 0.12", "C 2.13 0.02 0.42", "C 1.61 5.84 0.57", "C 2.44 4.56 0.72", "C 4.64 3.41 0.89", "C 3.87 4.76 1.14", "C 2.43 2.20 1.36", "C 1.70 3.52 1.45", "C 0.29 1.07 1.55", "C 3.90 2.37 1.72", "C 3.84 7.72 1.91", "C 1.68 6.45 2.11", "C 1.69 1.20 2.22", "C 5.33 7.79 2.31", "C 3.89 5.23 2.56", "C 3.14 6.58 2.66", "C 1.70 4.00 2.91", "C 5.34 5.37 3.02", "C 3.90 2.80 3.23", "C 3.16 4.15 3.40", "C 1.69 1.60 3.63", "C 0.97 2.95 3.76", "C 3.88 0.37 3.85", "C 3.16 1.73 4.06", "C 3.14 6.98 4.19", "C 0.96 0.50 4.40", "C 5.34 5.78 4.52", "C 4.61 7.12 4.68", "C 3.16 4.56 4.88", "C 2.43 5.91 5.04", "C 0.97 3.35 5.23", "C 4.61 4.70 5.37", "C 3.16 2.13 5.53", "C 2.43 3.49 5.71", "C 0.96 0.90 5.88", "C 4.60 2.26 6.05", "C 4.61 7.53 6.18", "C 2.42 1.05 6.33", "C 2.43 6.32 6.54", "C 1.70 7.65 6.72", "C 4.62 5.11 6.86", "C 3.89 6.46 7.01", "C 2.43 3.89 7.20", "C 1.70 5.24 7.39", "C 4.59 2.66 7.53", "C 3.90 4.03 7.68", "C 2.41 1.45 7.78", "C 1.67 2.80 8.00", "C 0.25 0.23 8.25", "C 3.85 1.54 8.35", "C 3.90 6.88 8.48", "C 1.71 0.43 8.65", "C 1.71 5.65 8.93", "C 5.32 6.97 9.11", "C 3.91 4.43 9.16", "C 3.20 5.81 9.32", "C 1.66 3.25 9.46", "C 1.00 4.54 9.75", "C 3.42 1.82 9.78", "C 3.12 3.34 9.82", "C 2.05 1.07 10.04", "C 1.26 2.24 10.60", "C 3.56 6.35 10.65", "C 4.94 7.03 10.68", "C 3.68 7.81 10.98", "C 4.20 1.99 11.13", "C 3.37 3.27 11.27", "C 1.17 4.41 11.44", "C 1.94 3.06 11.69", "C 3.38 5.62 11.92", "C 4.11 4.30 12.01", "C 5.52 6.76 12.11", "C 1.91 5.46 12.28", "C 1.97 0.11 12.46", "C 4.14 1.38 12.66", "C 4.12 6.62 12.78", "C 0.48 0.03 12.87", "C 1.92 2.60 13.12", "C 2.68 1.25 13.22", "C 4.12 3.83 13.47", "C 0.47 2.46 13.58", "C 1.92 5.02 13.78", "C 2.65 3.67 13.95", "C 4.12 6.23 14.19", "C 4.84 4.88 14.32", "C 1.93 7.46 14.41", "C 2.65 6.10 14.61", "C 2.67 0.84 14.75", "C 4.86 7.33 14.95", "C 0.47 2.05 15.08", "C 1.21 0.71 15.23", "C 2.66 3.26 15.44", "C 3.39 1.92 15.59", "C 4.84 4.47 15.79", "C 1.20 3.12 15.93", "C 2.66 5.69 16.09", "C 3.39 4.34 16.27", "C 4.86 6.92 16.44", "C 1.22 5.57 16.60", "C 1.20 0.30 16.74", "C 3.39 6.78 16.89", "C 3.39 1.51 17.10", "C 4.12 0.18 17.28", "C 1.20 2.72 17.41", "C 1.92 1.36 17.57", "C 3.39 3.93 17.76", "C 4.11 2.58 17.94", "C 1.22 5.17 18.09", "C 1.92 3.80 18.23", "C 3.40 6.38 18.33", "C 4.14 5.02 18.55", "C 5.57 7.59 18.81", "C 1.96 6.29 18.91", "C 1.92 0.95 19.04", "C 4.10 7.39 19.21", "C 4.10 2.18 19.49", "C 0.49 0.85 19.67", "C 1.91 3.40 19.71", "C 2.62 2.02 19.88", "C 4.15 4.57 20.02", "C 4.81 3.29 20.30", "C 2.39 6.01 20.34", "C 2.70 4.49 20.38", "C 3.77 6.76 20.59"]}, "notes_on_the_results": {"doubts": ["In r²SCAN, HSE06 and PBEsol the cleaved cell is spin-polarised."]}, "run_times": ["search for the boundary's low forms, on Tersoff's potential for silicon (in LAMMPS) and the learned potential PET-MAD, 2 runs: 1,460 to 1,684 s each on 16 vCPUs (AMD EPYC, Intel Xeon).", "search for the boundary's low forms, on Kumagai's potential for silicon (in LAMMPS) and the learned potential PET-MAD, 2 runs: 1,384 to 1,856 s each on 16 vCPUs (AMD EPYC, Intel Xeon).", "r²SCAN relaxation of the bulk, in our DFT code (2 atoms): 4 s on 16 vCPUs (AMD EPYC).", "r²SCAN relaxation of one form of the boundary, with single points of it and of the perfect crystal, in our DFT code, 3 runs (118 to 126 atoms): 43 to 69 s each on 16 vCPUs (AMD EPYC, Intel Xeon).", "r²SCAN relaxation of one form of the boundary, with single points of it and of the perfect crystal, in our DFT code (244 atoms): 186 s on 32 vCPUs (Intel Xeon).", "r²SCAN single points of the bicrystal and the perfect crystal, in our DFT code (126 atoms): 83 s on 16 vCPUs (Intel Xeon).", "search for the weakest cut, on the learned potential PET-MAD, 2 runs (126 to 252 atoms): 158 to 434 s each on 16 vCPUs (AMD EPYC).", "r²SCAN relaxation and single point of the cleaved cell, in our DFT code, 2 runs (126 atoms): 478 to 636 s each on 16 vCPUs (AMD EPYC).", "search for the weakest cut, by annealing on broken bonds and then on the learned potential PET-MAD, 2 runs (126 to 252 atoms): 330 to 513 s each on 16 vCPUs (AMD EPYC, Intel Xeon).", "r²SCAN relaxation and single point of the cleaved cell, in our DFT code, 2 runs (86 to 252 atoms): 32 to 97 s each on one H100.", "HSE06 relaxation of the bulk, in our DFT code (2 atoms): 16 s on 16 vCPUs (AMD EPYC).", "HSE06 single points of the bicrystal and the perfect crystal, in our DFT code (126 atoms): 40 s on one H100.", "HSE06 single point of the cleaved cell, in our DFT code (252 atoms): 95 s on one H100.", "HSE06 single point of the bicrystal, on the k-points of its wider cleaved cell, in our DFT code (126 atoms): 26 s on one H100.", "PBEsol relaxation of the bulk, in our DFT code (2 atoms): 5 s on 16 vCPUs (AMD EPYC).", "PBEsol single points of the bicrystal and the perfect crystal, in our DFT code (126 atoms): 14 s on one H100.", "PBEsol single point of the cleaved cell, in our DFT code (252 atoms): 30 s on one H100.", "r²SCAN single points of the bicrystal and the perfect crystal, in our DFT code, 2 runs (118 to 244 atoms): 9 to 24 s each on one H100.", "search for the perfect crystal's weakest flat cut, on the learned potential PET-MAD (86 atoms): 60 s on 8 vCPUs (AMD EPYC)."]}